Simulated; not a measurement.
{"formula": "Ca3Al5", "space_group": "P6_3/mmc", "property": "Bader charges", "method": {"name": "r²SCAN, with Bader's analysis of the density", "program": "our DFT code", "known_error": "In our tests on over 100 crystals, our DFT code's and VASP's mean charges of an element differed by 0.01 e in the median, and by about 0.3 e at most, in perchlorates, where our DFT code's match a calculation with all the electrons."}, "notes": ["Sites are numbered by element in the order of the structure's list, and are given only where an element's atoms differ by 0.05 e or more.", "A Bader charge is not an oxidation state: in a salt it's usually smaller, and in an alloy it also counts how the atoms share the space.", "Our own script averages the atoms' charges, and gives any maximum of the density on a bond between two like atoms of a non-metal or metalloid to those atoms.", "Electrons between the atoms, as in an electride, count as an atom's unless the density has a maximum there."], "values": {"mean_charges_e": {"Ca": 1.29, "Al": -0.78}, "charges_of_unlike_sites_e": {"Ca1": 1.34, "Ca2": 1.27, "Al1": -1.19, "Al2": -0.5}, "mean_basin_volumes_Å3": {"Ca": 15.7, "Al": 28.1}}, "structure": {"cell": {"a": 5.577, "c": 13.904}, "sites": [["Ca", "2a", 0, 0, 0], ["Ca", "4f", "1/3", "2/3", 0.1274], ["Al", "4f", "1/3", "2/3", 0.5955], ["Al", "6h", 0.8371, 0.6742, 0.25]], "relaxed_in": "r²SCAN", "starting_structure": "a guess, made by putting other elements into another crystal's structure, and relaxing or resizing it with learned potentials"}, "ground_state": {"method": "r²SCAN", "program": "our DFT code", "energy_above_hull_meV_per_atom": 25, "magnetic_order": "none"}, "run_times": {"this_property": ["Our DFT code, r²SCAN single point with Bader charges (16 atoms, 324 k-points): 38 s on 4 vCPUs (Intel Xeon)."]}}